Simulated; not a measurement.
{"film": "amorphous In–Ga–Zn oxide (In:Ga:Zn = 1:1:2)", "defect": "one added Cl", "method": "Plane-wave PAW DFT in our DFT code, at the one k-point (¼, ¼, ¼) and at the film's own fixed lattice. r²SCAN found the structures, with the middle of a smooth cutoff at 330 eV in the searches and then at 540 eV. HSE06, DD-PBE0 and HISS are single points at those structures, at 510 eV. DD-PBE0 has 1/ε∞ = 0.28 of exact exchange, by the film's calculated ε∞, and HISS is a double range-separated hybrid. An even number of electrons was relaxed without spin, and then tested for a lower magnetic state in r²SCAN, but not in the hybrids. \"HSE06, relaxed\" is no single point, but has each structure converged again in HSE06. At each charge DFT relaxed starting structures about the site. Where a first round of those gave a form of the wanted sort, with an even number of electrons, a learned potential proposed more. The lowest form of that sort was taken, which needn't be the lowest in the cell. Where hops were searched, it then settled, step by step, into any lower minimum that it reaches with its charge kept, either over less than 0.2 eV or, if that minimum is no hop away, by a way no higher than its lowest hop. The film wasn't annealed about it. Only the ion Cl⁻ was searched, between the film's atoms or in the place of an O that it pushes out. The first starts lay within about 3.5 Å of the chosen O, and were followed wherever they relaxed to. A hop moves the defect by over 1.5 Å, or changes which anions are bonded to each other. It keeps its charge all the way, and in r²SCAN has a barrier back of at least 0.15 eV. Ways on which the charge leaves for a band weren't aimed at, and don't count. A move of under 2.5 Å counts only if the ion both loses a metal and gains one. Changing places with an O was hardly searched. A hop may only cross the void that it's in, and leaving that can take several times as much, so the lowest doesn't show how mobile it is. A hop's barrier is r²SCAN's highest saddle over the start, with no zero-point energy or correction for images. Where it has several, those within 0.1 eV of that one were tested too, and some lower ones, as where its prefactor is large. Its rate adds the waiting time over any of them that lengthens the wait by a quarter or more in some method. An untested one may still be the slowest. A rate is along that one way, and counts no time in any minimum but the start. A hop's end may fall further. A single hop may be undone, so these aren't the activation energies of diffusion. Rates are from harmonic transition-state theory with quantum modes and no thermal expansion, times Skodje and Truhlar's tunnelling factor for a parabolic barrier. A prefactor is one saddle's rate divided by exp(−barrier/kT), so it includes the zero-point energy, which the barrier leaves out. Every method's rate has r²SCAN's prefactor, in which any other mode within 15 cm⁻¹ of zero counts as 15. A hop is a site's lowest of its sort in r²SCAN, even where the defect would sooner ionise. A site has no value where none of that sort was converged, and may have none where its search suggests a lower one, so those that have one needn't be typical. Nor has it one in a method in which the hop is shallow, with a filled level at its start or a counted saddle over the conduction edge or within 0.3 eV of it. Of a site's hops that end with the same sort of bonds among anions, only the lowest counts, and none does where a lower way was left unjoined. Two sites that lead to one form and hop count once. Each quantity is over the sites that have it in all the methods shown, if there are at least four, and a method that lacks over a fifth of its sites isn't shown. Any groups are by the metals about the defect's anion at the start.", "film's_making": "The film is modelled by 8 cubic, periodic and stoichiometric cells of 162 atoms, with no surface and no hydrogen of their own. A learned potential cooled each from a melt, at 30 K/ps from 1,900 to 700 K, at no pressure. Most compositions were cooled more slowly, but those like this one then tend to crystallise. r²SCAN relaxed the cells to zero pressure, though a cube keeps a shear stress of about 1 GPa, and aged them: it put a vacancy (neutral, and +2) or a proton at each O, or a hydride beside each metal atom, relaxed, undid that and relaxed again, and kept any form that was over 0.04 eV lower with no O–O or metal–metal bond. A wider search can still find lower ones. A sputtered or ALD film isn't made so, and its structure may differ.", "known_errors": {"hops": "At 14 sites of seven such defects in two compositions, r²SCAN's search was repeated with about twice the starts and paths. Two, of F and Cl in an O's place, found lower starts and hadn't ended. Of the others' 14 lowest barriers, eight stayed within 0.05 eV, and six fell, by 3 to 23%, so a lower hop is often missed. Converged again in cells four times as large, in r²SCAN at the lower cutoff, 13 barriers moved by 0.06 eV (root mean square; 4% of their mean), and one of them by about 20%. Another, which moves 26 atoms, didn't converge there. At the same structures, 94 r²SCAN barriers, none of them O₂'s, differed in VASP by 0.05 eV (root mean square; 4% of their mean), and the oxide ion's by 9%. Against the RPA at the same structures, 131 barriers of F, Cl, N₂ and the oxide ion differed by 8% in r²SCAN, 4% in HSE06, 5% in DD-PBE0 and 14% in HISS (root mean squares, over their mean of 1.3 eV). These defects' prefactors weren't tested, and nor was the harmonic approximation."}, "lab_check": {"hops": "We know of no measured barrier or rate that is surely this defect's, so these values are unchecked."}, "density_g/cm³": 5.67, "sites": "8 in 8 cells, each an O that was chosen at random, apart from its cell's others", "of_which_are_in_a_lower_form_of_their_cell,_to_which_the_defect_led,_and_needn't_be_typical": 1, "sites_at_which_a_hop_was_found,_by_charge": {"−1": 8}, "the barrier of the lowest hop found at charge −1 (Cl moves to another place), in eV": {"sites": 8, "mean": {"r²SCAN": 1.49, "HSE06": 1.52, "DD-PBE0": 1.53, "HISS": 1.6, "HSE06, relaxed": 1.52}, "standard_deviation": {"r²SCAN": 0.5, "HSE06": 0.53, "DD-PBE0": 0.55, "HISS": 0.65, "HSE06, relaxed": 0.53}, "least": {"r²SCAN": 0.77, "HSE06": 0.71, "DD-PBE0": 0.72, "HISS": 0.73, "HSE06, relaxed": 0.72}, "most": {"r²SCAN": 2.35, "HSE06": 2.37, "DD-PBE0": 2.4, "HISS": 2.53, "HSE06, relaxed": 2.36}}, "log10 of the rate per second of the lowest hop found at charge −1 (Cl moves to another place), at 100 °C": {"sites": 8, "mean": {"r²SCAN": -7.2, "HSE06": -7.6, "DD-PBE0": -7.8, "HISS": -8.7, "HSE06, relaxed": -7.6}, "standard_deviation": {"r²SCAN": 6.3, "HSE06": 6.4, "DD-PBE0": 6.6, "HISS": 7.7, "HSE06, relaxed": 6.4}}, "log10 of the rate per second of the lowest hop found at charge −1 (Cl moves to another place), at 250 °C": {"sites": 8, "mean": {"r²SCAN": -1.4, "HSE06": -1.7, "DD-PBE0": -1.9, "HISS": -2.5, "HSE06, relaxed": -1.8}, "standard_deviation": {"r²SCAN": 4.4, "HSE06": 4.4, "DD-PBE0": 4.6, "HISS": 5.3, "HSE06, relaxed": 4.4}}, "log10 of the rate per second of the lowest hop found at charge −1 (Cl moves to another place), at 400 °C": {"sites": 8, "mean": {"r²SCAN": 1.7, "HSE06": 1.5, "DD-PBE0": 1.4, "HISS": 1.0, "HSE06, relaxed": 1.5}, "standard_deviation": {"r²SCAN": 3.4, "HSE06": 3.4, "DD-PBE0": 3.4, "HISS": 4.0, "HSE06, relaxed": 3.3}}}